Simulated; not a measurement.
{"formula": "Sb2OTe2", "space_group": "C2/m", "property": "Seebeck coefficient against doping and temperature", "of": {"carriers": "electrons"}, "method": {"name": "Boltzmann equation at a constant relaxation time, on r²SCAN's bands with spin–orbit coupling and without rVV10", "program": "The DFT code and BoltzTraP2 26.3.1", "known_error": "In our tests on 18 doped crystals with gaps under 1 eV in r²SCAN, it missed 76 measured coefficients by 24 μV/K in the median, and nine in ten by under 100. Our checks add no k-points between the lines that a note describes, so a value can occasionally be off by several times what they show, above all where many bands cross near an edge, as in a supercell."}, "notes": ["The undoped values hang on the gap, and the coefficient above all on the assumption that electrons and holes have the same relaxation time.", "Each mass is that of one parabolic band with as many electrons and the same conductivity or Seebeck coefficient. Those are of the electrons alone, and count the undoped crystal's own among them.", "While one sign of carrier conducts, the coefficient depends on how the relaxation time changes with energy, and not on its length. The second set of values has scattering in proportion to the density of states, which in doped crystals missed measurements by more, nearly always falling short, and sometimes had the wrong sign.", "The highest power factor is sought among the dopings of 10¹⁷ to 10²¹ per cm³ that give the coefficient the carriers' own sign, and leave the Fermi level within 0.5 eV of the gap.", "Doping only moves the Fermi level in the static crystal's bands, which is crude at 10²¹ per cm³. Phonon drag and polarons are left out, and whether the crystal can be so doped or so heated isn't calculated.", "The remaining notes are on the crystal's structure and ground state.", "The ground state's two gaps alone don't show whether spin–orbit coupling has inverted the bands.", "Without spin–orbit coupling, a narrow gap in r²SCAN+rVV10 of a compound of Sb, Te, Hg or Tl can be too wide as well as too narrow."], "caution": "Some of these results are doubtful; see the notes after them.", "structure": {"cell": {"a": 12.039, "b": 4.227, "c": 11.207, "beta": 103.61}, "sites": [["Sb", "4i", 0.1138, 0, 0.3781], ["Sb", "4i", 0.2087, 0, 0.8801], ["O", "4i", 0.2591, 0, 0.0641], ["Te", "4i", 0.351, 0, 0.4078], ["Te", "4i", 0.4268, 0, 0.8213]], "relaxed_in": "r²SCAN+rVV10", "starting_structure": "a guess, made by putting other elements into another crystal's structure, and relaxing or resizing it with learned potentials"}, "values": {"net_doping_per_cm3": [1e+18, 1e+19, 1e+20, 1e+21], "seebeck_coefficient_microvolt_per_K": {"300 K": [-249, -306, -130, -11], "600 K": [-106, -140, -172, -23], "900 K": [-92, -100, -143, -35]}, "seebeck_coefficient_with_scattering_by_density_of_states_microvolt_per_K": {"300 K": [-291, -282, -118, -12], "600 K": [-209, -220, -180, -24], "900 K": [-196, -197, -187, -34]}, "seebeck_coefficient_by_axis_microvolt_per_K": {"best conducting": {"300 K": [-434, -316, -132, -11], "600 K": [-280, -277, -186, -23], "900 K": [-228, -226, -192, -35]}, "second": {"300 K": [348, -272, -123, -15], "600 K": [286, 284, -131, -30], "900 K": [253, 115, -9, -44]}, "third": {"300 K": [41, -189, -101, 0], "600 K": [134, 85, 36, 0], "900 K": [128, 255, 233, -24]}}, "conductivity_over_relaxation_time_1e18_per_ohm_m_s": {"300 K": [0.24, 0.96, 9.0, 71], "600 K": [2.9, 3.2, 9.0, 70], "900 K": [8.0, 8.3, 12, 69]}, "conductivity_over_relaxation_time_by_axis_1e18_per_ohm_m_s": {"best conducting": {"300 K": [0.5, 2.5, 24, 190], "600 K": [5.7, 6.7, 24, 190], "900 K": [16, 17, 29, 190]}, "second": {"300 K": [0.1, 0.28, 2.4, 18], "600 K": [1.7, 1.5, 2.4, 18], "900 K": [4.0, 3.8, 3.8, 18]}, "third": {"300 K": [0.1, 0.13, 1.1, 0.87], "600 K": [1.4, 1.4, 1.0, 0.91], "900 K": [3.9, 3.8, 2.4, 1.0]}}, "undoped_seebeck_coefficient_microvolt_per_K": {"300 K": -143, "600 K": -101, "900 K": -91}, "undoped_seebeck_coefficient_with_scattering_by_density_of_states_microvolt_per_K": {"300 K": -223, "600 K": -207, "900 K": -196}, "undoped_seebeck_coefficient_by_axis_microvolt_per_K": {"best conducting": {"300 K": -429, "600 K": -280, "900 K": -228}, "second": {"300 K": 392, "600 K": 286, "900 K": 252}, "third": {"300 K": 179, "600 K": 139, "900 K": 129}}, "undoped_conductivity_over_relaxation_time_1e18_per_ohm_m_s": {"300 K": 0.2, "600 K": 2.9, "900 K": 8.0}, "undoped_conductivity_over_relaxation_time_by_axis_1e18_per_ohm_m_s": {"best conducting": {"300 K": 0.36, "600 K": 5.6, "900 K": 16}, "second": {"300 K": 0.13, "600 K": 1.7, "900 K": 4.0}, "third": {"300 K": 0.11, "600 K": 1.4, "900 K": 3.9}}, "undoped_carriers_of_each_sign_per_cm3": {"300 K": 1.4e+18, "600 K": 2.3e+19, "900 K": 7.1e+19}, "fermi_level_above_the_conduction_band_bottom_eV": {"300 K": [-0.08, -0.03, 0.05, 0.45], "600 K": [-0.07, -0.06, 0.02, 0.45], "900 K": [-0.05, -0.04, 0.01, 0.45]}, "conductivity_mass_in_electron_masses": {"300 K": [0.3, 0.3, 0.31, 0.4], "600 K": [0.32, 0.32, 0.33, 0.4], "900 K": [0.34, 0.34, 0.35, 0.41]}, "seebeck_mass_in_electron_masses": {"300 K": [1.2, 1.2, 1.1, 0.38], "600 K": [0.97, 0.97, 0.92, 0.39], "900 K": [0.82, 0.82, 0.79, 0.4]}, "highest_power_factor_over_relaxation_time_1e10_W_per_m_K2_s": {"300 K": 16, "600 K": 28, "900 K": 34}, "doping_at_that_power_factor_per_cm3": {"300 K": 7e+19, "600 K": 1e+20, "900 K": 3e+20}, "seebeck_coefficient_at_that_power_factor_microvolt_per_K": {"300 K": -160, "600 K": -149, "900 K": -126}, "gap_of_these_bands_eV": 0.18}, "ground_state": {"method": "r²SCAN+rVV10", "program": "dft", "energy_above_hull_meV_per_atom": 50, "magnetic_order": "none"}, "notes_on_the_results": {"notes": ["The undoped crystal's own electrons and holes change the coefficient by 10 μV/K or more up to 10¹⁹ per cm³ at 300 K, up to 10²⁰ at 600 K and up to 10²⁰ at 900 K, and the second set's often at heavier doping and lower temperature too. Those values hang on the gap, and on giving electrons and holes the same relaxation time. r²SCAN usually makes a gap too narrow. HSE06 gives these bands a gap of 0.35 eV.", "The bands have a gap of 0.18 eV, against a gap of 0.21 eV without spin–orbit coupling.", "Within 0.3 eV of their bottom, the conduction bands have minima at a point near k = (1, 0.19, −0.39) (2 valleys). Here k is in the reciprocal axes of the conventional cell. Valleys with a barrier of under 15 meV between them count as one. Where two bands cross, the interpolation can make the crossing look like a valley.", "The sums count the calculated bands' states within 1.2 eV of the band edges, with BoltzTraP2's limit on the Fermi function's argument (fd._FD_XMAX) set to 60. For the second set, our script finds the mean squared velocity at each energy in bins of 0.005 meV, on up to eight randomly shifted k-meshes.", "BoltzTraP2 interpolated the bands from 1,768 k-points that symmetry leaves distinct, and misses further points near the edges by about 1 meV. The crystal's lattice planes lie up to 10.9 Å apart, so each k-point near a band edge was put on a line of 16 across the zone, at right angles to those planes. As a check, the sums were repeated with lines of half as many, and with a Fourier series that is smoother from one line to the next, and on a coarser mesh of the interpolated bands, each time with other random shifts. That changes the given tables of Seebeck coefficients and conductivities by 1% or less, with a coefficient's size taken as at least 86 μV/K and at most 500.", "The values without an axis are for grains of all orientations side by side. In so low a symmetry the axes are the conductivity's principal ones, which are found anew at each doping and temperature. It can conduct under 5% as well along the third as it does at best, so the coefficient there is of little use, and a few carriers of the other sign can set it."]}, "run_times": {"this_property": ["r²SCAN single point, 2 runs (10 atoms): 10 s (36 k-points) and 22 s (150 k-points) on 4 vCPUs (AMD EPYC).", "r²SCAN single point with band energies, 2 runs (10 atoms, 96 k-points): 9 s (bands at 51 k-points) and 17 s (bands at 159 k-points) on 16 vCPUs (AMD EPYC).", "r²SCAN+SOC single point with band energies, 4 runs (10 atoms, 80 k-points): from 62 s (bands at 48 k-points) to 2.3 min (bands at 187 k-points) on 16 vCPUs (Intel Xeon), summing to 6.5 min.", "r²SCAN+SOC single point with band energies, 5 runs (10 atoms, 80 k-points, bands at 211 k-points): 1.8 to 8.4 min each on 16 vCPUs (Intel Xeon), summing to 18 min.", "BoltzTraP2, band interpolation and Boltzmann transport, 4 runs (10 atoms, 7 bands): from 38 s (1,140 irreducible k-points) to 98 s (1,768 irreducible k-points) on 4 vCPUs (AMD EPYC), summing to 4.5 min.", "BoltzTraP2, band interpolation and search for valleys (10 atoms, 7 bands, 719 irreducible k-points): 17 s on 4 vCPUs (Intel Xeon).", "Together these used 7.1 vCPU-hours."]}}